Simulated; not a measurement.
{"formula": "Ac2(CN2)NI", "space_group": "Cmmm", "property": "band gap", "method": {"name": "HSE06, without phonons or spin–orbit coupling, but for the values that name the coupling", "program": "dft", "known_error": "In our tests on 150 semiconductors to which it gave 1 to 4 eV, HSE06 missed the measured gap by 0.3 eV on average, and was up to about 1 eV too narrow in ionic ones."}, "notes": ["HSE06's band edges were sought on its k-mesh, at points where the ground state's bands lie at or near their edges, and where its own levels pointed to a narrower gap. So a place that symmetry doesn't fix is usually taken from those bands, and is only rough.", "The change that spin–orbit coupling makes to the gap is from HSE06 made self-consistent with it.", "Coordinates of k are in the reciprocal axes of the conventional cell."], "structure": {"cell": {"a": 10.151, "b": 14.368, "c": 4.165}, "sites": [["Ac", "4g", 0.2213, 0, 0], ["Ac", "4j", 0, 0.3641, 0.5], ["C", "4e", 0.25, 0.25, 0], ["N", "4h", 0.3488, 0, 0.5], ["N", "8p", 0.1776, 0.319, 0], ["I", "4j", 0, 0.1283, 0.5]], "relaxed_in": "r²SCAN", "starting_structure": "a guess, made by putting other elements into a structure that a learned potential had relaxed, and scaling its cell"}, "values": {"band_gap_eV": 2.37, "gap_type": "indirect", "valence_top_at": "zone-boundary point k = (0, 0, 0.5)", "conduction_bottom_at": "zone-boundary point k = (0, 1, 0)", "least_direct_gap_eV": 3.06, "least_direct_gap_at": "near k = (0, 0, 0.36)", "band_gap_with_spin_orbit_eV": 2.35, "least_direct_gap_with_spin_orbit_eV": 3.02}, "ground_state": {"method": "r²SCAN", "program": "dft", "energy_above_hull_meV_per_atom": 0, "band_gap_eV": 1.74, "band_gap_with_spin_orbit_eV": 1.72, "magnetic_order": "none"}, "run_times": {"this_property": ["HSE06 single point with band energies (14 atoms, 54 k-points, bands at 5 k-points): 50 s on 32 vCPUs (Intel Xeon).", "HSE06 single point with band energies (14 atoms, 12 k-points, bands at 2 k-points): 18 s on 16 vCPUs (Intel Xeon).", "HSE06+SOC single point with band energies (14 atoms, 12 k-points, bands at 2 k-points): 9.7 min on 32 vCPUs (Intel Xeon).", "Together these used 5.7 vCPU-hours."]}}